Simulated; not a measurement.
{"series": "Adsorption of N2H4 on H-ended Si", "what_changes": "the face", "about": "These values are gathered from the members' own records, and the series may have further members that aren't given here. A pair of members is compared in the methods that have both. The methods disagree on it if two put it in opposite orders, each by more than any stated margin, and it's otherwise too close to tell if one is within that margin. Signs are counted likewise. A percentage is null where the mean size is within the margin. Agreement between methods doesn't show that they're right.", "quantities": [{"quantity": "adsorption energy, in eV", "methods_and_checks": ["Plane-wave PAW DFT, with one adsorbate in a periodic slab's cell. A learned potential proposed the poses, r²SCAN+rVV10 relaxed the best, and the other functionals took its lowest structure, which they relaxed again on metals and left as it was elsewhere, so another form may be lower in them. Each value is for the lowest structure found in which the adsorbate stays whole, counted from the clean slab and the free adsorbate, and is negative for binding. A member that reacted in every start, or in effect in its lowest structure, is missing. Reactions weren't searched for and no barrier was calculated, so a member with no remark on a lower product may be only metastable too. Members can also differ in their cell, as each one's coverage shows, and unlike surfaces in their slab's thickness and in how fully they're ended."], "members": [{"member": "Si(100)-(2×1), with one H on each dimer atom", "note": "0.8 per nm²; no bond to the surface; its class is unchecked against measurements", "r²SCAN+rVV10": -0.31, "rev-vdW-DF2": -0.28, "RPBE-D3": -0.26, "HSE06-D3": -0.31, "ωB97M-V": -0.34}, {"member": "Si(110), with one H on each top Si atom", "note": "0.8 per nm²; no bond to the surface; its class is unchecked against measurements", "r²SCAN+rVV10": -0.26, "rev-vdW-DF2": -0.25, "RPBE-D3": -0.21, "HSE06-D3": -0.25, "ωB97M-V": -0.3}, {"member": "Si(111), with one H on each top Si atom", "note": "0.9 per nm²; no bond to the surface; its class is unchecked against measurements", "r²SCAN+rVV10": -0.24, "rev-vdW-DF2": -0.21, "RPBE-D3": -0.2, "HSE06-D3": -0.24, "ωB97M-V": -0.28}], "agreement": {"margin": 0.05, "all methods": {"on_each_member's_sign": {"agree": 3, "disagree": 0}, "on_each_pair's_order": {"agree": 1, "disagree": 0, "too_close_to_tell": 2}}, "rev-vdW-DF2 against r²SCAN+rVV10": {"on_each_member's_sign": {"agree": 3, "disagree": 0}, "on_each_pair's_order": {"agree": 1, "disagree": 0, "too_close_to_tell": 2}, "mean_difference": 0.0233, "mean_absolute_difference_as_percent_of_the_mean_size": 8.6, "mean_absolute_difference_in_changes_between_members_as_percent_of_their_mean_size": null}, "RPBE-D3 against r²SCAN+rVV10": {"on_each_member's_sign": {"agree": 3, "disagree": 0}, "on_each_pair's_order": {"agree": 1, "disagree": 0, "too_close_to_tell": 2}, "mean_difference": 0.0467, "mean_absolute_difference_as_percent_of_the_mean_size": 17.3, "mean_absolute_difference_in_changes_between_members_as_percent_of_their_mean_size": null}, "HSE06-D3 against r²SCAN+rVV10": {"on_each_member's_sign": {"agree": 3, "disagree": 0}, "on_each_pair's_order": {"agree": 1, "disagree": 0, "too_close_to_tell": 2}, "mean_difference": 0.00333, "mean_absolute_difference_as_percent_of_the_mean_size": 1.2, "mean_absolute_difference_in_changes_between_members_as_percent_of_their_mean_size": null}, "ωB97M-V against r²SCAN+rVV10": {"on_each_member's_sign": {"agree": 3, "disagree": 0}, "on_each_pair's_order": {"agree": 1, "disagree": 0, "too_close_to_tell": 2}, "mean_difference": -0.0367, "mean_absolute_difference_as_percent_of_the_mean_size": 13.6, "mean_absolute_difference_in_changes_between_members_as_percent_of_their_mean_size": null}}}]}